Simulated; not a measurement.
{"material": "I4/mmm Ca₄Bi₂O(001) on P2₁/c HfO₂(11-1)", "family": "junctions of semiconductors and insulators", "design": {"substrate": "HfO2", "film": "Ca4Bi2O", "fit": 1}, "method": "One abrupt interface between two stoichiometric slabs in vacuum, at 0 K, with the film strained to the substrate. Indices are on the axes of each space group's standard setting. Each crystal was relaxed beforehand in r²SCAN+rVV10 in VASP. The learned potential PET-MAD ranked its faces and endings, and with D3 chose the arrangement, and but for magnetic metals and some other magnets set the film's thinning and inner displacements and each slab's far face, which DFT holds as they are. r²SCAN+rVV10 in our DFT code (PAW, 480 eV, dipole correction) relaxed up to 6 Å on each side of the interface, and the same atoms of each slab alone, for up to three pairs of endings. The values are those of the pair with the highest work of separation less the cost of its two cuts, which is the potential's less what the bare slabs gain in DFT. Band edges are those of the unstrained bulk crystals in HSE06, plus any spin–orbit shift from r²SCAN in VASP, lined up by the atoms' potentials in each slab's middle, and followed to the interface along any field there.", "check_against_measurements": {"summary": "The valence offsets were compared with published measurements on 103 pairs, whatever face was measured, and the conduction offsets on 40, many of them derived from measured gaps. They were 0.91 and 0.93 eV off (root mean square). Half of the valence offsets were within 0.38 eV, but 19 missed by over 1 eV, and the worst by 3.9 eV. Sorted afterwards, those with a face that is said to be made neutral by a partly filled plane, or with a warning of a field, did no better than predicting no change, and those with a gap of over 6 eV were about 1.2 eV off. The work and the dipole are unchecked. About a fifth of the library was added after this comparison: most of its magnets, ordered alloys and semimetals, every crystal of over 24 atoms, and those with Pr, Nd or a noble gas.", "properties": {"valence offset": {"bar": "missed, with a mean error in a change of 0.92 eV, against a bar of 0.35 and 1.76 for predicting no change", "least_change_taken_as_resolved": "0.95 eV"}, "conduction offset": {"bar": "missed, with a mean error in a change of 0.70 eV, against a bar of 0.35 and 1.42 for predicting no change", "least_change_taken_as_resolved": "0.95 eV"}}}, "known_limit": "Our DFT code often warns that a k-mesh, which is shifted off Γ, lacks the crystal's symmetry. For 107 bulk crystals with that warning, the HSE06 gaps were within 0.1 eV of VASP's. Its effect on the slabs is untested.", "warnings": ["Nothing tests how far the two crystals would react in time, or whether this interface could be grown. Other faces, endings or oxygen contents can give very different values."], "substrate": {"formula": "HfO2", "space_group": "P2_1/c", "lattice_lengths_A": [5.093, 5.17, 5.267], "face": "(11-1)", "cells_in_the_ending": 1, "outer_planes_before_relaxing": "O, O₂ at 0.5 Å, Hf₂O at 1.0 Å, Hf₂O at 1.4 Å", "on_the_relaxed_bare_face": "each element's outermost atom lies at a depth of 0.0 Å for O and 0.9 Å for Hf", "hse06_gap_eV": 5.67, "r2scan_rvv10_gap_without_spin_orbit_coupling_eV": 4.57, "spin_orbit_coupling_included": true, "bare_ionisation_energy_eV": 7.94, "bare_electron_affinity_eV": 2.28}, "film": {"formula": "Ca4Bi2O", "space_group": "I4/mmm", "lattice_lengths_A": [4.722, 4.722, 16.466], "face": "(001)", "cells_in_the_ending": 1, "outer_planes_before_relaxing": "Ca, Bi at 0.4 Å, Ca₂O at 2.7 Å", "on_the_relaxed_bare_face": "each element's outermost atom lies at a depth of 0.0 Å for Ca, 0.2 Å for Bi and 2.5 Å for O", "note": "The lattice lengths are the unstrained crystal's, and the bare levels the strained film's.", "hse06_gap_eV": 0.92, "r2scan_rvv10_gap_without_spin_orbit_coupling_eV": 1.15, "spin_orbit_coupling_included": true, "bare_ionisation_energy_eV": 3.46, "bare_electron_affinity_eV": 2.54}, "fit": "4 cells of Ca₄Bi₂O(001) on 2 of HfO₂(11-1), with [1-10] along [101], in 87.2 Å² and 228 atoms; the film is strained by +0.7% and −2.9% in the plane and +0.8% along its normal", "values": {"valence_offset_eV": 4.77, "conduction_offset_eV": 0.03, "work_of_separation_J_per_m2": 0.73, "shortest_distance_across_A": 2.22, "interface_dipole_eV": 0.29, "alignment": "between types I and II, as the two conduction edges are nearly level"}, "standard_errors": {}, "definitions": {"valence_offset_eV": "The film's valence edge less the substrate's.", "conduction_offset_eV": "The film's conduction edge less the substrate's.", "work_of_separation_J_per_m2": "The energy to part the interface into two relaxed slabs, with the film still strained.", "shortest_distance_across_A": "The shortest distance between an atom of the substrate and one of the film.", "interface_dipole_eV": "How far joining raises the film's levels against the substrate's, from where a common vacuum level puts them."}, "search": ["the learned potential PET-MAD, with D3's dispersion, relaxed 32 placings, and has a work of separation of 0.85 J/m² for this one", "HfO₂ ends, before relaxing and in one cell of its face, in O, O₂ at 0.5 Å, Hf₂O at 1.0 Å, Hf₂O at 1.4 Å", "Ca₄Bi₂O ends, before relaxing and in one cell of its face, in Ca, Bi at 0.4 Å, Ca₂O at 2.7 Å"], "other_endings": [], "bonding": "shortest distance across 2.22 Å (Ca–O, the film's atom first); contacts within 1.17 times their covalent radii and 0.7 Å of both atoms' shortest: Ca–O 4.6 per nm² at 2.22–2.50 Å, Bi–Hf 3.4 per nm² at 3.41–3.72 Å, Ca–Hf 1.1 per nm² at 3.53 Å", "structure": {"cell_A": [[6.701, 0.0, 0.0], [-0.268, 13.012, 0.0], [0.0, 0.0, 56.0]], "symbols": "O O O Hf O Hf Hf O Hf O O O O O O Hf O Hf Hf O Hf O O O O O O Hf O Hf Hf O Hf O O O O O O Hf O Hf Hf O Hf O O O O O O Hf O Hf Hf O Hf O O O O O O Hf O Hf Hf O Hf O O O O O O Hf O Hf Hf O Hf O O O O O O Hf O Hf Hf O Hf O O O O O O Hf O Hf Hf O Hf O O O O O O Hf O Hf Hf O Hf O O O O O O Hf O Hf Hf O Hf O O O O O O Hf O Hf Hf O Hf O O O Ca Bi Ca Ca O Bi Ca Ca Bi Ca Ca O Bi Ca Ca Bi Ca Ca O Bi Ca Ca Bi Ca Ca O Bi Ca Ca Bi Ca Ca O Bi Ca Ca Bi Ca Ca O Bi Ca Ca Bi Ca Ca O Bi Ca Ca Bi Ca Ca O Bi Ca Ca Bi Ca Ca O Bi Ca Ca Bi Ca Ca O Bi Ca Ca Bi Ca Ca O Bi Ca Ca Bi Ca Ca O Bi Ca", "substrate_atoms": 144, "positions_from_the_learned_potential_A": [[4.36, 2.14, 6.92], [1.39, 1.3, 7.37], [6.09, 4.48, 7.47], [6.1, 2.25, 7.82], [5.95, 0.16, 7.87], [4.46, 5.87, 8.09], [1.16, 5.16, 8.38], [3.08, 4.29, 8.03], [2.99, 2.24, 8.35], [3.2, 0.11, 8.88], [1.01, 3.19, 9.08], [4.91, 2.4, 9.41], [4.22, 6.13, 10.05], [1.46, 5.44, 10.44], [2.74, 2.02, 10.65], [6.17, 6.36, 10.98], [5.99, 4.32, 11.13], [1.23, 3.39, 11.22], [4.69, 2.76, 11.41], [6.63, 1.84, 11.52], [2.94, 6.34, 11.68], [3.19, 4.17, 11.98], [4.45, 0.74, 12.19], [4.88, 6.46, 12.56], [1.02, 3.81, 13.23], [4.93, 3.02, 13.6], [2.71, 6.12, 13.81], [2.96, 3.93, 14.12], [2.76, 1.91, 14.26], [4.7, 1.02, 14.38], [1.47, 0.35, 14.55], [-0.08, 5.97, 14.67], [6.43, 3.94, 14.81], [-0.03, 1.76, 15.12], [4.45, 4.85, 15.33], [1.66, 4.06, 15.7], [4.5, 1.42, 16.37], [1.71, 0.63, 16.74], [6.19, 3.72, 16.95], [6.44, 1.54, 17.26], [2.76, 6.02, 17.4], [4.7, 5.13, 17.52], [1.47, 4.46, 17.69], [3.4, 3.57, 17.81], [3.21, 1.55, 17.95], [-0.03, 5.87, 18.26], [1.23, 2.46, 18.47], [5.15, 1.66, 18.84], [4.5, 5.53, 19.51], [1.7, 4.75, 19.91], [2.97, 1.32, 20.1], [6.44, 5.65, 20.39], [6.23, 3.64, 20.57], [1.47, 2.73, 20.62], [4.93, 2.08, 20.81], [0.16, 1.18, 20.93], [3.23, 5.63, 21.1], [3.44, 3.47, 21.44], [4.69, 0.07, 21.64], [5.16, 5.8, 22.08], [1.28, 3.11, 22.64], [5.12, 2.28, 23.01], [2.99, 5.39, 23.29], [3.22, 3.23, 23.62], [3.15, 1.17, 24.27], [5.04, 0.3, 23.69], [4.95, 6.09, 24.06], [0.22, 5.29, 24.29], [0.05, 3.15, 24.21], [0.25, 0.99, 24.31], [4.8, 4.13, 24.74], [1.84, 3.22, 25.12], [0.87, 8.64, 6.92], [4.61, 7.81, 7.37], [2.6, 10.99, 7.47], [2.61, 8.76, 7.82], [2.46, 6.66, 7.87], [0.97, 12.38, 8.09], [4.37, 11.67, 8.38], [6.29, 10.79, 8.03], [6.2, 8.75, 8.35], [6.42, 6.61, 8.88], [4.22, 9.7, 9.08], [1.43, 8.91, 9.41], [0.74, 12.64, 10.05], [4.67, 11.94, 10.44], [5.95, 8.53, 10.65], [2.68, 12.87, 10.98], [2.51, 10.83, 11.13], [4.45, 9.9, 11.22], [1.2, 9.27, 11.41], [3.14, 8.35, 11.52], [6.16, 12.84, 11.68], [6.41, 10.67, 11.98], [0.97, 7.25, 12.19], [1.39, 12.96, 12.56], [4.24, 10.32, 13.23], [1.45, 9.53, 13.6], [5.93, 12.62, 13.81], [6.17, 10.44, 14.12], [5.98, 8.41, 14.26], [1.21, 7.53, 14.38], [4.68, 6.86, 14.55], [3.14, 12.47, 14.67], [2.94, 10.45, 14.81], [3.19, 8.26, 15.12], [0.97, 11.36, 15.33], [4.88, 10.57, 15.7], [1.02, 7.92, 16.37], [4.93, 7.13, 16.74], [2.71, 10.23, 16.95], [2.96, 8.04, 17.26], [5.98, 12.52, 17.4], [1.21, 11.63, 17.52], [4.68, 10.96, 17.69], [-0.08, 10.08, 17.81], [6.43, 8.05, 17.95], [3.19, 12.37, 18.26], [4.45, 8.96, 18.47], [1.66, 8.17, 18.84], [1.02, 12.03, 19.51], [4.91, 11.25, 19.9], [6.19, 7.8, 20.11], [2.96, 12.15, 20.35], [2.74, 10.14, 20.58], [4.68, 9.21, 20.64], [1.46, 8.56, 20.82], [3.38, 7.65, 20.92], [6.41, 12.16, 21.04], [-0.06, 9.96, 21.38], [1.24, 6.53, 21.68], [1.66, 12.4, 21.96], [4.45, 9.47, 22.68], [1.69, 8.8, 23.01], [6.15, 11.84, 23.13], [6.4, 9.7, 23.53], [6.27, 7.67, 23.91], [1.49, 6.81, 23.73], [1.45, 12.58, 23.89], [3.42, 11.78, 24.0], [3.24, 9.78, 24.29], [3.15, 7.53, 24.83], [1.18, 10.69, 24.64], [5.11, 9.94, 25.08], [6.14, 4.46, 49.08], [2.79, 4.46, 48.92], [1.08, 6.08, 46.52], [1.15, 2.83, 46.53], [6.14, 4.46, 46.6], [2.79, 4.46, 44.19], [6.14, 4.46, 43.8], [2.79, 4.46, 40.96], [6.14, 4.46, 40.57], [1.15, 2.83, 38.23], [1.08, 6.08, 38.23], [2.79, 4.46, 38.23], [6.14, 4.46, 35.9], [2.79, 4.46, 35.5], [6.14, 4.46, 32.66], [2.79, 4.46, 32.27], [1.1, 6.1, 30.0], [1.14, 2.78, 29.97], [6.14, 4.43, 29.95], [2.82, 4.55, 27.83], [6.1, 4.48, 27.47], [6.01, 10.96, 49.08], [2.66, 10.96, 48.92], [0.95, 12.59, 46.52], [1.01, 9.34, 46.53], [6.01, 10.96, 46.6], [2.66, 10.96, 44.19], [6.01, 10.96, 43.8], [2.66, 10.96, 40.96], [6.01, 10.96, 40.57], [1.02, 9.33, 38.23], [0.95, 12.59, 38.23], [2.66, 10.96, 38.23], [6.01, 10.96, 35.9], [2.66, 10.96, 35.5], [6.01, 10.96, 32.66], [2.66, 10.96, 32.27], [0.95, 12.58, 29.85], [1.03, 9.35, 29.93], [6.02, 10.97, 30.14], [2.7, 10.97, 27.54], [6.05, 10.77, 26.89], [2.72, 7.71, 49.08], [6.07, 7.71, 48.92], [4.36, 9.33, 46.52], [4.43, 6.08, 46.53], [2.72, 7.71, 46.6], [6.07, 7.71, 44.19], [2.72, 7.71, 43.8], [6.07, 7.71, 40.96], [2.73, 7.71, 40.57], [4.43, 6.08, 38.23], [4.37, 9.34, 38.23], [6.07, 7.71, 38.23], [2.72, 7.71, 35.9], [6.07, 7.71, 35.5], [2.72, 7.71, 32.66], [6.08, 7.71, 32.27], [4.38, 9.37, 29.94], [4.45, 6.12, 30.04], [2.75, 7.73, 30.12], [6.15, 7.6, 27.52], [2.86, 7.63, 27.17], [2.86, 1.2, 49.08], [6.21, 1.2, 48.92], [4.5, 2.83, 46.52], [4.3, 12.59, 46.53], [2.86, 1.2, 46.6], [6.21, 1.2, 44.19], [2.86, 1.2, 43.8], [6.21, 1.2, 40.96], [2.86, 1.2, 40.57], [4.3, 12.59, 38.23], [4.5, 2.83, 38.23], [6.21, 1.2, 38.23], [2.86, 1.2, 35.9], [6.21, 1.2, 35.5], [2.86, 1.2, 32.66], [6.21, 1.2, 32.27], [4.46, 2.79, 29.97], [4.29, 12.6, 29.89], [2.83, 1.18, 30.24], [6.05, 1.21, 27.38], [2.63, 1.67, 26.6]], "relaxed_positions_A": [[4.36, 2.14, 6.92], [1.39, 1.3, 7.37], [6.09, 4.48, 7.47], [6.1, 2.25, 7.82], [5.95, 0.16, 7.87], [4.46, 5.87, 8.09], [1.16, 5.16, 8.38], [3.08, 4.29, 8.03], [2.99, 2.24, 8.35], [3.2, 0.11, 8.88], [1.01, 3.19, 9.08], [4.91, 2.4, 9.41], [4.22, 6.13, 10.05], [1.46, 5.44, 10.44], [2.74, 2.02, 10.65], [6.17, 6.36, 10.98], [5.99, 4.32, 11.13], [1.23, 3.39, 11.22], [4.69, 2.76, 11.41], [6.63, 1.84, 11.52], [2.94, 6.34, 11.68], [3.19, 4.17, 11.98], [4.45, 0.74, 12.19], [4.88, 6.46, 12.56], [1.02, 3.81, 13.23], [4.93, 3.02, 13.6], [2.71, 6.12, 13.81], [2.96, 3.93, 14.12], [2.76, 1.91, 14.26], [4.7, 1.02, 14.38], [1.47, 0.35, 14.55], [-0.08, 5.97, 14.67], [6.43, 3.94, 14.81], [-0.03, 1.76, 15.12], [4.45, 4.85, 15.33], [1.66, 4.06, 15.7], [4.5, 1.42, 16.37], [1.71, 0.63, 16.74], [6.19, 3.72, 16.95], [6.44, 1.54, 17.26], [2.76, 6.02, 17.4], [4.7, 5.13, 17.52], [1.47, 4.46, 17.69], [3.4, 3.57, 17.81], [3.21, 1.55, 17.95], [-0.03, 5.87, 18.26], [1.23, 2.46, 18.47], [5.15, 1.66, 18.84], [4.5, 5.53, 19.51], [1.71, 4.75, 19.89], [2.98, 1.33, 20.08], [6.43, 5.65, 20.41], [6.23, 3.63, 20.52], [1.47, 2.74, 20.64], [4.94, 2.09, 20.83], [0.17, 1.18, 20.92], [3.23, 5.63, 21.11], [3.44, 3.47, 21.42], [4.7, 0.07, 21.63], [5.16, 5.79, 22.06], [1.27, 3.18, 22.61], [5.13, 2.28, 22.99], [2.99, 5.43, 23.26], [3.22, 3.25, 23.63], [3.16, 1.18, 24.2], [5.06, 0.31, 23.73], [4.93, 6.13, 24.07], [0.21, 5.31, 24.31], [0.05, 3.16, 24.22], [0.3, 1.02, 24.22], [4.79, 4.14, 24.7], [1.85, 3.22, 25.09], [0.87, 8.64, 6.92], [4.61, 7.81, 7.37], [2.6, 10.99, 7.47], [2.61, 8.76, 7.82], [2.46, 6.66, 7.87], [0.97, 12.38, 8.09], [4.37, 11.67, 8.38], [6.29, 10.79, 8.03], [6.2, 8.75, 8.35], [6.42, 6.61, 8.88], [4.22, 9.7, 9.08], [1.43, 8.91, 9.41], [0.74, 12.64, 10.05], [4.67, 11.94, 10.44], [5.95, 8.53, 10.65], [2.68, 12.87, 10.98], [2.51, 10.83, 11.13], [4.45, 9.9, 11.22], [1.2, 9.27, 11.41], [3.14, 8.35, 11.52], [6.16, 12.84, 11.68], [6.41, 10.67, 11.98], [0.97, 7.25, 12.19], [1.39, 12.96, 12.56], [4.24, 10.32, 13.23], [1.45, 9.53, 13.6], [5.93, 12.62, 13.81], [6.17, 10.44, 14.12], [5.98, 8.41, 14.26], [1.21, 7.53, 14.38], [4.68, 6.86, 14.55], [3.14, 12.47, 14.67], [2.94, 10.45, 14.81], [3.19, 8.26, 15.12], [0.97, 11.36, 15.33], [4.88, 10.57, 15.7], [1.02, 7.92, 16.37], [4.93, 7.13, 16.74], [2.71, 10.23, 16.95], [2.96, 8.04, 17.26], [5.98, 12.52, 17.4], [1.21, 11.63, 17.52], [4.68, 10.96, 17.69], [-0.08, 10.08, 17.81], [6.43, 8.05, 17.95], [3.19, 12.37, 18.26], [4.45, 8.96, 18.47], [1.66, 8.17, 18.84], [1.02, 12.03, 19.51], [4.91, 11.25, 19.88], [6.2, 7.8, 20.1], [2.96, 12.15, 20.38], [2.75, 10.14, 20.56], [4.69, 9.22, 20.67], [1.47, 8.57, 20.85], [3.39, 7.65, 20.91], [6.41, 12.17, 21.07], [-0.05, 9.96, 21.37], [1.24, 6.53, 21.67], [1.66, 12.4, 21.94], [4.45, 9.5, 22.66], [1.71, 8.78, 23.0], [6.16, 11.85, 23.13], [6.41, 9.71, 23.55], [6.26, 7.68, 23.81], [1.49, 6.81, 23.77], [1.48, 12.58, 23.89], [3.44, 11.78, 23.94], [3.24, 9.79, 24.32], [3.2, 7.56, 24.8], [1.22, 10.68, 24.6], [5.13, 9.97, 25.07], [6.12, 4.49, 48.99], [2.77, 4.49, 48.84], [1.06, 6.12, 46.44], [1.13, 2.86, 46.45], [6.12, 4.49, 46.51], [2.77, 4.49, 44.11], [6.12, 4.49, 43.72], [2.77, 4.49, 40.87], [6.12, 4.49, 40.48], [1.13, 2.86, 38.14], [1.06, 6.12, 38.15], [2.77, 4.49, 38.15], [6.12, 4.49, 35.81], [2.77, 4.49, 35.42], [6.12, 4.49, 32.57], [2.77, 4.49, 32.18], [1.09, 6.12, 29.91], [1.13, 2.84, 29.9], [6.12, 4.46, 29.82], [2.77, 4.57, 27.72], [6.06, 4.53, 27.39], [5.99, 11.0, 48.99], [2.64, 11.0, 48.84], [0.93, 12.62, 46.44], [0.99, 9.37, 46.45], [5.99, 11.0, 46.51], [2.64, 11.0, 44.11], [5.99, 11.0, 43.72], [2.64, 11.0, 40.87], [5.99, 11.0, 40.48], [1.0, 9.37, 38.14], [0.93, 12.62, 38.15], [2.64, 11.0, 38.15], [5.99, 11.0, 35.81], [2.64, 11.0, 35.42], [5.99, 11.0, 32.57], [2.64, 11.0, 32.18], [0.93, 12.62, 29.79], [1.01, 9.38, 29.83], [6.0, 11.01, 29.89], [2.66, 11.01, 27.45], [6.0, 10.81, 26.94], [2.7, 7.74, 48.99], [6.05, 7.74, 48.84], [4.34, 9.37, 46.44], [4.41, 6.12, 46.45], [2.7, 7.74, 46.51], [6.05, 7.74, 44.11], [2.7, 7.74, 43.72], [6.05, 7.74, 40.87], [2.71, 7.74, 40.48], [4.41, 6.12, 38.14], [4.35, 9.37, 38.15], [6.05, 7.74, 38.15], [2.7, 7.74, 35.81], [6.05, 7.74, 35.42], [2.7, 7.74, 32.57], [6.06, 7.74, 32.18], [4.37, 9.4, 29.86], [4.43, 6.13, 29.94], [2.74, 7.77, 29.86], [6.15, 7.64, 27.45], [2.85, 7.66, 27.23], [2.84, 1.24, 48.99], [6.19, 1.24, 48.84], [4.48, 2.86, 46.44], [4.28, 12.62, 46.45], [2.84, 1.24, 46.51], [6.19, 1.24, 44.11], [2.84, 1.24, 43.72], [6.19, 1.24, 40.87], [2.84, 1.24, 40.48], [4.28, 12.62, 38.14], [4.48, 2.86, 38.15], [6.19, 1.24, 38.15], [2.84, 1.24, 35.81], [6.19, 1.24, 35.42], [2.84, 1.24, 32.57], [6.19, 1.24, 32.18], [4.42, 2.84, 29.88], [4.26, 12.64, 29.81], [2.8, 1.22, 30.1], [5.98, 1.25, 27.22], [2.62, 1.66, 26.59]], "largest_force_eV_per_A": 0.029}, "run_times": ["structure search with the learned potential PET-MAD and D3 (228 atoms): 578 s on 16 vCPUs (AMD EPYC).", "r²SCAN+rVV10 potentials and edges of a bulk crystal in our DFT code, 2 runs (7 to 12 atoms): 9 to 13 s each on 16 vCPUs (AMD EPYC, Intel Xeon).", "HSE06 band edges of a bulk crystal in our DFT code, 2 runs (7 to 12 atoms): 7 to 9 s each on 16 vCPUs (AMD EPYC).", "r²SCAN+rVV10 relaxation of a slab in our DFT code, 3 runs (84 to 228 atoms): 157 to 2,549 s each on 16 vCPUs (AMD EPYC).", "r²SCAN+rVV10 single point of a slab in our DFT code, 3 runs (84 to 228 atoms): 84 to 654 s each on 16 vCPUs (AMD EPYC, Intel Xeon)."]}